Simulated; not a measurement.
{"material": "F-43m InSb(110) on I4/mcm AgAuF₄(110)", "family": "junctions of semiconductors and insulators", "design": {"substrate": "AgAuF4", "film": "InSb", "fit": 1}, "method": "One abrupt interface between two stoichiometric slabs in vacuum, at 0 K, with the film strained to the substrate. Indices are on the axes of each space group's standard setting. Each crystal was relaxed beforehand in r²SCAN+rVV10 in VASP. The learned potential PET-MAD ranked its faces and endings, and with D3 chose the arrangement, and but for magnetic metals and some other magnets set the film's thinning and inner displacements and each slab's far face, which DFT holds as they are. r²SCAN+rVV10 in our DFT code (PAW, 480 eV, dipole correction) relaxed up to 6 Å on each side of the interface, and the same atoms of each slab alone, for up to three pairs of endings. The values are those of the pair with the highest work of separation less the cost of its two cuts, which is the potential's less what the bare slabs gain in DFT. Band edges are those of the unstrained bulk crystals in HSE06, plus any spin–orbit shift from r²SCAN in VASP, lined up by the atoms' potentials in each slab's middle, and followed to the interface along any field there.", "check_against_measurements": {"summary": "The valence offsets were compared with published measurements on 103 pairs, whatever face was measured, and the conduction offsets on 40, many of them derived from measured gaps. They were 0.91 and 0.93 eV off (root mean square). Half of the valence offsets were within 0.38 eV, but 19 missed by over 1 eV, and the worst by 3.9 eV. Sorted afterwards, those with a face that is said to be made neutral by a partly filled plane, or with a warning of a field, did no better than predicting no change, and those with a gap of over 6 eV were about 1.2 eV off. The work and the dipole are unchecked. About a fifth of the library was added after this comparison: most of its magnets, ordered alloys and semimetals, every crystal of over 24 atoms, and those with Pr, Nd or a noble gas.", "properties": {"valence offset": {"bar": "missed, with a mean error in a change of 0.92 eV, against a bar of 0.35 and 1.76 for predicting no change", "least_change_taken_as_resolved": "0.95 eV"}, "conduction offset": {"bar": "missed, with a mean error in a change of 0.70 eV, against a bar of 0.35 and 1.42 for predicting no change", "least_change_taken_as_resolved": "0.95 eV"}}}, "known_limit": "Our DFT code often warns that a k-mesh, which is shifted off Γ, lacks the crystal's symmetry. For 107 bulk crystals with that warning, the HSE06 gaps were within 0.1 eV of VASP's. Its effect on the slabs is untested.", "warnings": ["Nothing tests how far the two crystals would react in time, or whether this interface could be grown. Other faces, endings or oxygen contents can give very different values."], "caution": "Some of these results are doubtful; see the notes after them.", "substrate": {"formula": "AgAuF4", "space_group": "I4/mcm", "lattice_lengths_A": [5.623, 5.623, 10.803], "face": "(110)", "cells_in_the_ending": 1, "outer_planes_before_relaxing": "Ag, F₂ at 0.6 Å, Au₂F₄ at 2.0 Å (the cut goes through a plane of Ag₂, and leaves it partly filled, with Ag)", "on_the_relaxed_bare_face": "each element's outermost atom lies at a depth of 0.0 Å for Ag, 0.2 Å for F and 1.6 Å for Au", "hse06_gap_eV": 2.3, "r2scan_rvv10_gap_without_spin_orbit_coupling_eV": 1.03, "spin_orbit_coupling_included": true, "bare_ionisation_energy_eV": 6.84, "bare_electron_affinity_eV": 4.54}, "film": {"formula": "InSb", "space_group": "F-43m", "lattice_lengths_A": [6.528, 6.528, 6.528], "face": "(110)", "cells_in_the_ending": 1, "outer_planes_before_relaxing": "InSb, InSb at 2.3 Å", "on_the_relaxed_bare_face": "each element's outermost atom lies at a depth of 0.0 Å for Sb and 0.8 Å for In", "note": "The lattice lengths are the unstrained crystal's, and the bare levels the strained film's.", "hse06_gap_eV": 0.09, "r2scan_rvv10_gap_without_spin_orbit_coupling_eV": 0.09, "spin_orbit_coupling_included": true, "bare_ionisation_energy_eV": 4.51, "bare_electron_affinity_eV": 4.42}, "fit": "3 cells of InSb(110) on 2 of AgAuF₄(110), with [1-1-2] along [1-10], in 85.9 Å² and 204 atoms; the film is strained by −0.5% and −4.5% in the plane and +1.9% along its normal", "values": {"valence_offset_eV": 1.39, "conduction_offset_eV": -0.82, "work_of_separation_J_per_m2": 1.19, "shortest_distance_across_A": 2.04, "interface_dipole_eV": -0.94, "alignment": "straddling (type I), with the lower conduction edge in InSb and the higher valence edge in InSb"}, "standard_errors": {}, "definitions": {"valence_offset_eV": "The film's valence edge less the substrate's.", "conduction_offset_eV": "The film's conduction edge less the substrate's.", "work_of_separation_J_per_m2": "The energy to part the interface into two relaxed slabs, with the film still strained.", "shortest_distance_across_A": "The shortest distance between an atom of the substrate and one of the film.", "interface_dipole_eV": "How far joining raises the film's levels against the substrate's, from where a common vacuum level puts them."}, "search": ["the learned potential PET-MAD, with D3's dispersion, relaxed 32 placings, and has a work of separation of 1.17 J/m² for this one", "AgAuF₄ ends, before relaxing and in one cell of its face, in Ag, F₂ at 0.6 Å, Au₂F₄ at 2.0 Å (the cut goes through a plane of Ag₂, and leaves it partly filled, with Ag)", "InSb ends, before relaxing and in one cell of its face, in InSb, InSb at 2.3 Å"], "other_endings": [], "bonding": "shortest distance across 2.04 Å (In–F, the film's atom first); contacts within 1.17 times their covalent radii and 0.7 Å of both atoms' shortest: In–F 5.8 per nm² at 2.04–2.24 Å, Sb–F 1.2 per nm² at 2.08 Å, Sb–Au 1.2 per nm² at 2.54 Å, Sb–Ag 3.5 per nm² at 2.72–2.99 Å", "structure": {"cell_A": [[4.715, 6.404, 0.0], [-8.7, 6.404, 0.0], [0.0, 0.0, 60.48]], "symbols": "Ag F F Au Au F F F F F F Ag Ag F F Au Au F F F F F F Ag Ag F F Au Au F F F F F F Ag Ag F F Au Au F F F F F F Ag Ag F F Au Au F F F F F F Ag Ag F F Au Au F F F F F F Ag Ag F F Au Au F F F F F F Ag Ag F F Au Au F F F F F F Ag Ag F F Au Au F F F F F F Ag Ag F F Au Au F F F F F F Ag Ag F F Au Au F F F F F F Ag Ag F F Au Au F F F F F F Ag In Sb In Sb In Sb In Sb In Sb In Sb In Sb In Sb In Sb In Sb In Sb In Sb In Sb In Sb In Sb In Sb In Sb In Sb In Sb In Sb In Sb In Sb In Sb In Sb In Sb In Sb In Sb In Sb In Sb In Sb", "substrate_atoms": 144, "positions_from_the_learned_potential_A": [[-4.18, 7.97, 7.08], [-6.34, 7.35, 7.25], [-0.03, 2.22, 7.26], [-7.53, 8.0, 8.66], [-5.16, 11.2, 8.94], [-3.51, 6.7, 8.96], [-4.81, 9.3, 8.93], [1.65, 4.41, 8.92], [-1.27, 5.17, 8.93], [0.03, 2.29, 10.08], [-6.36, 7.32, 10.07], [0.19, 4.8, 10.8], [-4.17, 8.01, 10.93], [-4.03, 10.4, 11.52], [2.41, 5.61, 11.52], [-5.16, 11.21, 12.89], [-7.52, 8.01, 12.89], [0.89, 3.54, 12.89], [-0.52, 6.07, 12.89], [-2.75, 7.71, 12.89], [-5.58, 8.3, 12.89], [2.42, 5.62, 14.28], [-4.05, 10.39, 14.28], [-4.17, 8.01, 14.88], [0.18, 4.8, 14.88], [-6.41, 7.19, 15.48], [0.06, 2.42, 15.48], [-7.52, 8.01, 16.87], [-5.16, 11.21, 16.87], [-3.46, 6.74, 16.87], [-4.87, 9.27, 16.87], [1.6, 4.5, 16.87], [-1.23, 5.1, 16.87], [0.06, 2.42, 18.26], [-6.41, 7.19, 18.26], [0.18, 4.8, 18.86], [-4.17, 8.01, 18.86], [-4.05, 10.39, 19.45], [2.42, 5.62, 19.45], [-5.16, 11.21, 20.85], [-7.52, 8.01, 20.85], [0.89, 3.54, 20.85], [-0.52, 6.07, 20.85], [-2.75, 7.71, 20.85], [-5.58, 8.3, 20.85], [2.42, 5.62, 22.24], [-4.05, 10.39, 22.24], [-4.17, 8.01, 22.83], [0.18, 4.8, 22.83], [-6.41, 7.19, 23.43], [0.06, 2.42, 23.43], [-7.52, 8.01, 24.82], [-5.16, 11.21, 24.82], [-3.46, 6.74, 24.82], [-4.87, 9.27, 24.82], [1.6, 4.5, 24.82], [-1.23, 5.1, 24.82], [0.06, 2.49, 26.13], [-6.46, 7.22, 26.26], [0.23, 4.77, 26.76], [-4.19, 7.95, 26.94], [-4.44, 10.14, 27.75], [2.46, 5.85, 27.51], [3.54, 5.12, 29.04], [-7.25, 7.89, 28.91], [1.25, 3.4, 28.65], [0.02, 5.95, 28.86], [-2.54, 7.03, 28.57], [-5.45, 8.25, 29.66], [3.04, 6.56, 30.55], [-4.07, 10.73, 30.66], [-1.12, 3.99, 29.74], [2.53, 7.97, 7.08], [0.37, 7.35, 7.25], [-2.03, 8.62, 7.26], [-0.82, 8.0, 8.66], [-3.17, 4.79, 8.94], [3.2, 6.7, 8.96], [-2.82, 2.89, 8.93], [-5.06, 4.41, 8.92], [-3.26, 11.57, 8.93], [-1.96, 8.7, 10.08], [0.34, 7.32, 10.07], [-6.52, 4.8, 10.8], [-2.18, 1.6, 10.93], [-2.04, 4.0, 11.52], [-4.3, 5.61, 11.52], [-3.17, 4.8, 12.89], [-0.81, 8.01, 12.89], [-1.1, 9.95, 12.89], [-7.23, 6.07, 12.89], [-0.76, 1.3, 12.89], [1.12, 8.3, 12.89], [-4.29, 5.62, 14.28], [-2.06, 3.98, 14.28], [2.54, 8.01, 14.88], [-6.52, 4.8, 14.88], [0.3, 7.19, 15.48], [-1.93, 8.83, 15.48], [-0.81, 8.01, 16.87], [-3.17, 4.8, 16.87], [3.25, 6.74, 16.87], [-2.88, 2.86, 16.87], [-5.11, 4.5, 16.87], [-3.23, 11.51, 16.87], [-1.93, 8.83, 18.26], [0.3, 7.19, 18.26], [-6.52, 4.8, 18.86], [-2.17, 1.6, 18.86], [-2.06, 3.98, 19.45], [-4.29, 5.62, 19.45], [-3.17, 4.8, 20.85], [-0.81, 8.01, 20.85], [-1.1, 9.95, 20.85], [-7.23, 6.07, 20.85], [-0.76, 1.3, 20.85], [1.12, 8.3, 20.85], [-4.29, 5.62, 22.24], [-2.06, 3.98, 22.24], [2.54, 8.01, 22.83], [-6.52, 4.8, 22.83], [0.3, 7.19, 23.43], [-1.93, 8.83, 23.43], [-0.81, 8.01, 24.82], [-3.17, 4.8, 24.82], [3.25, 6.74, 24.82], [-2.88, 2.86, 24.82], [-5.11, 4.5, 24.82], [-3.23, 11.51, 24.82], [-1.98, 8.78, 26.18], [0.29, 7.21, 26.23], [-1.91, 11.16, 26.83], [-2.17, 1.75, 26.88], [-1.86, 3.95, 27.7], [-4.62, 5.68, 27.7], [-3.78, 4.85, 29.45], [-0.75, 7.72, 28.73], [-1.5, 9.52, 28.64], [-7.14, 5.95, 29.14], [-0.39, 1.27, 28.4], [1.06, 8.41, 28.92], [-5.54, 6.29, 31.45], [-1.32, 6.31, 31.18], [-1.45, 10.68, 30.66], [-3.56, 12.02, 52.56], [2.91, 7.03, 53.4], [-5.93, 8.27, 50.84], [-3.67, 9.95, 50.72], [-3.56, 11.54, 48.41], [2.93, 6.8, 48.41], [-5.91, 8.34, 46.06], [-3.66, 10.0, 46.06], [-3.56, 11.54, 43.71], [2.93, 6.8, 43.71], [-5.91, 8.34, 41.36], [-3.66, 10.0, 41.36], [-3.56, 11.54, 39.01], [2.93, 6.8, 39.01], [-5.91, 8.34, 36.65], [-3.66, 10.0, 36.65], [-3.56, 11.53, 34.32], [2.85, 6.71, 34.32], [-5.87, 8.26, 31.93], [-3.38, 9.54, 32.31], [-3.8, 5.62, 52.56], [-6.04, 7.03, 53.4], [-1.46, 8.27, 50.84], [-3.92, 3.55, 50.72], [-3.8, 5.14, 48.41], [-6.02, 6.8, 48.41], [-1.44, 8.34, 46.06], [-3.9, 3.59, 46.06], [-3.8, 5.14, 43.71], [-6.02, 6.8, 43.71], [-1.44, 8.34, 41.36], [-3.9, 3.59, 41.36], [-3.8, 5.14, 39.01], [-6.02, 6.8, 39.01], [-1.44, 8.34, 36.65], [-3.9, 3.59, 36.65], [-3.81, 5.1, 34.15], [-6.03, 6.77, 34.38], [-0.81, 8.13, 31.9], [-3.43, 3.62, 31.67], [0.67, 5.62, 52.56], [-1.56, 7.03, 53.4], [-1.7, 1.87, 50.84], [0.55, 3.55, 50.72], [0.67, 5.14, 48.41], [-1.55, 6.8, 48.41], [-1.69, 1.93, 46.06], [0.57, 3.59, 46.06], [0.67, 5.14, 43.71], [-1.55, 6.8, 43.71], [-1.69, 1.93, 41.36], [0.57, 3.59, 41.36], [0.67, 5.14, 39.01], [-1.55, 6.8, 39.01], [-1.69, 1.93, 36.65], [0.57, 3.59, 36.65], [0.56, 5.02, 34.2], [-1.59, 6.86, 34.34], [-1.3, 1.71, 31.91], [0.73, 3.69, 31.7]], "relaxed_positions_A": [[-4.18, 7.97, 7.08], [-6.34, 7.35, 7.25], [-0.03, 2.22, 7.26], [-7.53, 8.0, 8.66], [-5.16, 11.2, 8.94], [-3.51, 6.7, 8.96], [-4.81, 9.3, 8.93], [1.65, 4.41, 8.92], [-1.27, 5.17, 8.93], [0.03, 2.29, 10.08], [-6.36, 7.32, 10.07], [0.19, 4.8, 10.8], [-4.17, 8.01, 10.93], [-4.03, 10.4, 11.52], [2.41, 5.61, 11.52], [-5.16, 11.21, 12.89], [-7.52, 8.01, 12.89], [0.89, 3.54, 12.89], [-0.52, 6.07, 12.89], [-2.75, 7.71, 12.89], [-5.58, 8.3, 12.89], [2.42, 5.62, 14.28], [-4.05, 10.39, 14.28], [-4.17, 8.01, 14.88], [0.18, 4.8, 14.88], [-6.41, 7.19, 15.48], [0.06, 2.42, 15.48], [-7.52, 8.01, 16.87], [-5.16, 11.21, 16.87], [-3.46, 6.74, 16.87], [-4.87, 9.27, 16.87], [1.6, 4.5, 16.87], [-1.23, 5.1, 16.87], [0.06, 2.42, 18.26], [-6.41, 7.19, 18.26], [0.18, 4.8, 18.86], [-4.17, 8.01, 18.86], [-4.05, 10.39, 19.45], [2.42, 5.62, 19.45], [-5.16, 11.21, 20.85], [-7.52, 8.01, 20.85], [0.89, 3.54, 20.85], [-0.52, 6.07, 20.85], [-2.75, 7.71, 20.85], [-5.58, 8.3, 20.85], [2.42, 5.62, 22.24], [-4.05, 10.39, 22.24], [-4.17, 8.01, 22.83], [0.18, 4.8, 22.83], [-6.41, 7.19, 23.43], [0.06, 2.42, 23.43], [-7.52, 8.01, 24.82], [-5.16, 11.21, 24.82], [-3.46, 6.74, 24.82], [-4.87, 9.27, 24.82], [1.6, 4.5, 24.82], [-1.23, 5.1, 24.82], [0.06, 2.51, 26.1], [-6.46, 7.2, 26.25], [0.25, 4.76, 26.79], [-4.2, 7.97, 26.91], [-4.52, 10.08, 27.7], [2.36, 5.82, 27.44], [3.45, 5.09, 28.98], [-7.24, 7.71, 28.84], [1.33, 3.24, 28.55], [-0.16, 5.99, 28.75], [-2.65, 7.25, 28.66], [-5.51, 7.83, 29.9], [2.93, 6.6, 30.42], [-4.11, 10.68, 30.58], [-1.12, 3.92, 29.7], [2.53, 7.97, 7.08], [0.37, 7.35, 7.25], [-2.03, 8.62, 7.26], [-0.82, 8.0, 8.66], [-3.17, 4.79, 8.94], [3.2, 6.7, 8.96], [-2.82, 2.89, 8.93], [-5.06, 4.41, 8.92], [-3.26, 11.57, 8.93], [-1.96, 8.7, 10.08], [0.34, 7.32, 10.07], [-6.52, 4.8, 10.8], [-2.18, 1.6, 10.93], [-2.04, 4.0, 11.52], [-4.3, 5.61, 11.52], [-3.17, 4.8, 12.89], [-0.81, 8.01, 12.89], [-1.1, 9.95, 12.89], [-7.23, 6.07, 12.89], [-0.76, 1.3, 12.89], [1.12, 8.3, 12.89], [-4.29, 5.62, 14.28], [-2.06, 3.98, 14.28], [2.54, 8.01, 14.88], [-6.52, 4.8, 14.88], [0.3, 7.19, 15.48], [-1.93, 8.83, 15.48], [-0.81, 8.01, 16.87], [-3.17, 4.8, 16.87], [3.25, 6.74, 16.87], [-2.88, 2.86, 16.87], [-5.11, 4.5, 16.87], [-3.23, 11.51, 16.87], [-1.93, 8.83, 18.26], [0.3, 7.19, 18.26], [-6.52, 4.8, 18.86], [-2.17, 1.6, 18.86], [-2.06, 3.98, 19.45], [-4.29, 5.62, 19.45], [-3.17, 4.8, 20.85], [-0.81, 8.01, 20.85], [-1.1, 9.95, 20.85], [-7.23, 6.07, 20.85], [-0.76, 1.3, 20.85], [1.12, 8.3, 20.85], [-4.29, 5.62, 22.24], [-2.06, 3.98, 22.24], [2.54, 8.01, 22.83], [-6.52, 4.8, 22.83], [0.3, 7.19, 23.43], [-1.93, 8.83, 23.43], [-0.81, 8.01, 24.82], [-3.17, 4.8, 24.82], [3.25, 6.74, 24.82], [-2.88, 2.86, 24.82], [-5.11, 4.5, 24.82], [-3.23, 11.51, 24.82], [-1.96, 8.79, 26.2], [0.29, 7.21, 26.22], [-1.86, 11.13, 26.81], [-2.17, 1.71, 26.86], [-1.84, 3.88, 27.64], [-4.53, 5.72, 27.6], [-3.84, 4.96, 29.43], [-0.81, 7.82, 28.72], [-1.49, 9.65, 28.73], [-7.14, 5.76, 29.01], [-0.36, 1.17, 28.17], [1.04, 8.4, 28.79], [-7.75, 6.78, 31.49], [-1.34, 6.28, 31.14], [-1.42, 11.04, 30.86], [-3.35, 11.97, 52.43], [3.11, 6.98, 53.26], [-5.72, 8.22, 50.7], [-3.47, 9.9, 50.58], [-3.35, 11.49, 48.28], [3.13, 6.74, 48.28], [-5.71, 8.29, 45.92], [-3.45, 9.94, 45.92], [-3.35, 11.49, 43.57], [3.13, 6.74, 43.57], [-5.71, 8.29, 41.22], [-3.45, 9.94, 41.22], [-3.35, 11.49, 38.87], [3.13, 6.74, 38.87], [-5.71, 8.29, 36.52], [-3.45, 9.94, 36.52], [-3.47, 11.43, 34.13], [3.05, 6.77, 34.11], [-6.11, 8.19, 32.02], [-3.45, 9.43, 32.1], [-3.6, 5.57, 52.43], [-5.83, 6.98, 53.26], [-1.25, 8.22, 50.7], [-3.71, 3.5, 50.58], [-3.59, 5.08, 48.28], [-5.81, 6.74, 48.28], [-1.24, 8.29, 45.92], [-3.7, 3.54, 45.92], [-3.59, 5.08, 43.57], [-5.81, 6.74, 43.57], [-1.24, 8.29, 41.22], [-3.7, 3.54, 41.22], [-3.59, 5.08, 38.87], [-5.81, 6.74, 38.87], [-1.24, 8.29, 36.52], [-3.7, 3.54, 36.52], [-3.56, 4.97, 34.05], [-5.84, 6.57, 34.27], [-0.82, 8.14, 31.76], [-3.41, 3.61, 31.53], [0.87, 5.57, 52.43], [-1.36, 6.98, 53.26], [-1.49, 1.82, 50.7], [0.76, 3.5, 50.58], [0.88, 5.08, 48.28], [-1.34, 6.74, 48.28], [-1.48, 1.88, 45.92], [0.77, 3.54, 45.92], [0.88, 5.08, 43.57], [-1.34, 6.74, 43.57], [-1.48, 1.88, 41.22], [0.77, 3.54, 41.22], [0.88, 5.08, 38.87], [-1.34, 6.74, 38.87], [-1.48, 1.88, 36.52], [0.77, 3.54, 36.52], [0.77, 5.03, 34.1], [-1.43, 6.81, 34.2], [-0.89, 1.64, 31.67], [0.92, 3.98, 31.5]], "largest_force_eV_per_A": 0.066}, "notes_on_the_results": {"warnings": ["AgAuF₄'s bare levels, and so the dipole, are those of its partly filled plane, and may be far from a real surface's. So may the line-up, where the crystals hardly bond.", "r²SCAN inverts InSb's bands, at least with spin–orbit coupling, so its shifts are those of its p and s levels at Γ, which were told apart once beforehand. Its edges are less sure for that.", "The joined cell has next to no gap in r²SCAN, so the offsets depend on how the states there are filled.", "The joined cell has rearranged, moving an atom of F in AgAuF₄ by 3.9 Å, and another search could end elsewhere.", "The crystals have begun to react or mix, and the values include that. These atoms have lost at least half of their shortest bonds to their own crystal, and are bonded to the other: 1 Au of AgAuF₄ (from F to Sb) and 2 F of AgAuF₄ (from Au to In)."]}, "run_times": ["structure search with the learned potential PET-MAD and D3 (204 atoms): 862 s on 16 vCPUs (AMD EPYC).", "r²SCAN+rVV10 potentials and edges of a bulk crystal in our DFT code, 2 runs (2 to 12 atoms): 5 s each on 16 vCPUs (AMD EPYC).", "HSE06 band edges of a bulk crystal in our DFT code, 2 runs (2 to 12 atoms): 6 to 8 s each on 16 vCPUs (AMD EPYC).", "r²SCAN+rVV10 relaxation of a slab in our DFT code, 3 runs (60 to 204 atoms): 48 to 1,519 s each on 16 vCPUs (Intel Xeon).", "r²SCAN+rVV10 single point of a slab in our DFT code, 3 runs (60 to 204 atoms): 51 to 544 s each on 16 vCPUs (Intel Xeon)."]}